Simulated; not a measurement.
{"formula": "Ca4Al3Ge", "space_group": "Pmm2", "property": "plasma frequency and Fermi velocity", "method": {"name": "r²SCAN", "program": "The DFT code and BoltzTraP2 26.3.1", "known_error": "In our tests on 28 metals, its plasma frequencies missed the measured ones by 13% in the median and were mostly too high, most of all in the magnets Fe and FeSn, at 1.7 and 2.6 times the measured."}, "notes": ["BoltzTraP2 interpolated the bands from 424 irreducible k-points. The sums over the Fermi surface are at 300 K, without spin–orbit coupling. The plasma frequency is Drude's, unscreened. All electrons are taken to have one mean free path λ, which isn't calculated. Correlations that make electrons heavier are left out."], "values": {"plasma_frequency_eV": 3.07, "rms_fermi_velocity_1e5_m_per_s": 4.13, "resistivity_times_mean_free_path_1e-16_ohm_m2": 24.1, "lowest_plasma_frequency_eV": 1.95, "highest_plasma_frequency_eV": 4.15, "resistivity_times_mean_free_path_along_best_axis_1e-16_ohm_m2": 15.4, "resistivity_times_mean_free_path_along_worst_axis_1e-16_ohm_m2": 41.8}, "structure": {"cell": {"a": 4.306, "b": 4.489, "c": 11.353}, "sites": [["Ca", "1a", 0, 0, 0], ["Ca", "1b", 0, 0.5, 0.4967], ["Ca", "1c", 0.5, 0, 0.2776], ["Ca", "1d", 0.5, 0.5, 0.7889], ["Al", "1a", 0, 0, 0.7065], ["Al", "1b", 0, 0.5, 0.2019], ["Al", "1c", 0.5, 0, 0.577], ["Ge", "1d", 0.5, 0.5, 0.07]], "relaxed_in": "r²SCAN", "starting_structure": "a guess, made by putting other elements into a known structure and scaling its cell"}, "ground_state": {"method": "r²SCAN", "program": "dft", "energy_above_hull_meV_per_atom": 80, "magnetic_order": "none"}, "notes_on_the_results": {"notes": ["The plasma frequency is 4.15 eV along b, 2.68 along a and 1.95 along c, with a root mean square of 3.07. On their own k-mesh, these sums have 0.58 states per eV and atom at the Fermi level.", "The resistivity times λ is 15.4 × 10⁻¹⁶ Ω m² along b, 28.2 along a and 41.8 along c, with a harmonic mean of 24.1."]}, "run_times": {"this_property": ["r²SCAN single point with band energies (8 atoms, 210 k-points, bands at 72 k-points): 32 s on 4 vCPUs (AMD EPYC).", "r²SCAN single point with band energies, 4 runs (8 atoms, 210 k-points): from 12 s (bands at 180 k-points) to 15 s (bands at 424 k-points) on 16 vCPUs (AMD EPYC), summing to 53 s.", "BoltzTraP2, band interpolation and Boltzmann transport, 3 runs (8 atoms, 6 bands): from 3 s (180 irreducible k-points) to 5 s (424 irreducible k-points) on 4 vCPUs (AMD EPYC), summing to 12 s.", "Together these used 17 vCPU-minutes."]}}